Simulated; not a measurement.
{"material": "I-42d CuBSe₂(101) on Ia-3 La₂O₃(110)", "family": "junctions of semiconductors and insulators", "design": {"substrate": "La2O3 Ia-3", "film": "CuBSe2", "fit": 1}, "method": "One abrupt interface between two stoichiometric slabs in vacuum, at 0 K, with the film strained to the substrate. Indices are on the axes of each space group's standard setting. Each crystal was relaxed beforehand in r²SCAN+rVV10 in VASP. The learned potential PET-MAD ranked its faces and endings, and with D3 chose the arrangement, and but for magnetic metals and some other magnets set the film's thinning and inner displacements and each slab's far face, which DFT holds as they are. r²SCAN+rVV10 in our DFT code (PAW, 480 eV, dipole correction) relaxed up to 6 Å on each side of the interface, and the same atoms of each slab alone, for up to three pairs of endings. The values are those of the pair with the highest work of separation less the cost of its two cuts, which is the potential's less what the bare slabs gain in DFT. Band edges are those of the unstrained bulk crystals in HSE06, plus any spin–orbit shift from r²SCAN in VASP, lined up by the atoms' potentials in each slab's middle, and followed to the interface along any field there.", "check_against_measurements": {"summary": "The valence offsets were compared with published measurements on 103 pairs, whatever face was measured, and the conduction offsets on 40, many of them derived from measured gaps. They were 0.91 and 0.93 eV off (root mean square). Half of the valence offsets were within 0.38 eV, but 19 missed by over 1 eV, and the worst by 3.9 eV. Sorted afterwards, those with a face that is said to be made neutral by a partly filled plane, or with a warning of a field, did no better than predicting no change, and those with a gap of over 6 eV were about 1.2 eV off. The work and the dipole are unchecked. About a fifth of the library was added after this comparison: most of its magnets, ordered alloys and semimetals, every crystal of over 24 atoms, and those with Pr, Nd or a noble gas.", "properties": {"valence offset": {"bar": "missed, with a mean error in a change of 0.92 eV, against a bar of 0.35 and 1.76 for predicting no change", "least_change_taken_as_resolved": "0.95 eV"}, "conduction offset": {"bar": "missed, with a mean error in a change of 0.70 eV, against a bar of 0.35 and 1.42 for predicting no change", "least_change_taken_as_resolved": "0.95 eV"}}}, "known_limit": "Our DFT code often warns that a k-mesh, which is shifted off Γ, lacks the crystal's symmetry. For 107 bulk crystals with that warning, the HSE06 gaps were within 0.1 eV of VASP's. Its effect on the slabs is untested.", "warnings": ["Only those faces of La₂O₃ that have small cells were tried, so it may have one of lower energy.", "Nothing tests how far the two crystals would react in time, or whether this interface could be grown. Other faces, endings or oxygen contents can give very different values."], "substrate": {"formula": "La2O3", "space_group": "Ia-3", "lattice_lengths_A": [11.335, 11.335, 11.335], "face": "(110)", "cells_in_the_ending": 1, "outer_planes_before_relaxing": "LaO₃, La₃O₃ at 0.4 Å, La₃O₄ at 2.2 Å, LaO₂ at 2.5 Å", "on_the_relaxed_bare_face": "each element's outermost atom lies at a depth of 0.0 Å for O and 0.1 Å for La", "hse06_gap_eV": 4.91, "r2scan_rvv10_gap_without_spin_orbit_coupling_eV": 3.78, "spin_orbit_coupling_included": true, "bare_ionisation_energy_eV": 5.17, "bare_electron_affinity_eV": 0.26}, "film": {"formula": "CuBSe2", "space_group": "I-42d", "lattice_lengths_A": [5.273, 5.273, 9.643], "face": "(101)", "cells_in_the_ending": 1, "outer_planes_before_relaxing": "Se, B at 0.4 Å, Se at 0.9 Å, B at 1.5 Å", "on_the_relaxed_bare_face": "each element's outermost atom lies at a depth of 0.0 Å for Se, 0.9 Å for B and 2.4 Å for Cu", "note": "The lattice lengths are the unstrained crystal's, and the bare levels the strained film's.", "hse06_gap_eV": 2.34, "r2scan_rvv10_gap_without_spin_orbit_coupling_eV": 1.66, "spin_orbit_coupling_included": true, "bare_ionisation_energy_eV": 5.81, "bare_electron_affinity_eV": 3.47}, "fit": "3 cells of CuBSe₂(101) on 1 of La₂O₃(110), with [13-1] along [1-1-1], in 90.8 Å² and 196 atoms; the film is strained by +3.1% and +1.3% in the plane and −1.5% along its normal", "values": {"valence_offset_eV": 1.28, "conduction_offset_eV": -1.28, "work_of_separation_J_per_m2": 1.03, "shortest_distance_across_A": 1.3, "interface_dipole_eV": 1.92, "alignment": "straddling (type I), with the lower conduction edge in CuBSe₂ and the higher valence edge in CuBSe₂"}, "standard_errors": {"valence_offset_eV": 0.03, "conduction_offset_eV": 0.03, "interface_dipole_eV": 0.04}, "definitions": {"valence_offset_eV": "The film's valence edge less the substrate's.", "conduction_offset_eV": "The film's conduction edge less the substrate's.", "work_of_separation_J_per_m2": "The energy to part the interface into two relaxed slabs, with the film still strained.", "shortest_distance_across_A": "The shortest distance between an atom of the substrate and one of the film.", "interface_dipole_eV": "How far joining raises the film's levels against the substrate's, from where a common vacuum level puts them.", "standard_errors": "Rough allowances for tied endings, a field in a slab, charge in r²SCAN's bands or a semimetal's gap on the k-mesh. They aren't statistical, and leave out the method's own error."}, "search": ["the learned potential PET-MAD, with D3's dispersion, relaxed 128 placings of 4 pairs of endings, and has a work of separation of 1.14 J/m² for this one", "La₂O₃ ends, before relaxing and in one cell of its face, in LaO₃, La₃O₃ at 0.4 Å, La₃O₄ at 2.2 Å, LaO₂ at 2.5 Å", "CuBSe₂ ends, before relaxing and in one cell of its face, in Se, B at 0.4 Å, Se at 0.9 Å, B at 1.5 Å"], "other_endings": ["in the same DFT with La₂O₃ ending in La₃O₄, LaO₂ at 0.4 Å, LaO₃ at 2.0 Å, La₃O₃ at 2.4 Å, which ranks 0.01 J/m² behind: valence offset +1.23 eV, conduction offset −1.33 eV, dipole +2.00 eV and work of separation 1.02 J/m², with a bare ionisation energy of 5.04 eV for La₂O₃ and B–O nearest across (its joined cell's furthest atom, of B, moved 0.98 Å)", "in the same DFT with La₂O₃ ending in La₃O₄, LaO₂ at 0.4 Å, LaO₃ at 2.0 Å, La₃O₃ at 2.4 Å and CuBSe₂ ending in Cu, Se at 0.6 Å, Cu at 1.2 Å, Se at 1.9 Å, which ranks 0.04 J/m² behind: valence offset +1.53 eV, conduction offset −1.03 eV, dipole +1.79 eV and work of separation 0.99 J/m², with a bare ionisation energy of 5.04 eV for La₂O₃, a bare ionisation energy of 5.30 eV for CuBSe₂ and Cu–O nearest across (its joined cell's furthest atom, of Cu, moved 1.40 Å; less sure, for a rearranged joined cell)", "another pair of endings ties with the first, in this ranking or in the potential's alone, so its values could have come first"], "bonding": "shortest distance across 1.30 Å (B–O, the film's atom first); contacts within 1.17 times their covalent radii and 0.7 Å of both atoms' shortest: B–O 1.1 per nm² at 1.30 Å, Se–La 6.6 per nm² at 3.09–3.69 Å", "structure": {"cell_A": [[9.816, 0.0, 0.0], [-3.272, 9.255, 0.0], [0.0, 0.0, 50.4]], "symbols": "La O O O La La O O O La O La O O La La O O La O La O O O La La O O O La O La O O La La O O La O La O O O La La O O O La O La O O La La O O La O La O O O La La O O O La O La O O La La O O La O La O O O La La O O O La O La O O La La O O La O Cu Se Cu Se B Se B Se Cu Se Cu Se B Se B Se Cu Se Cu Se B Se B Se Cu Se Cu Se B Se B Se Cu Se Cu Se B Se B Se Cu Se Cu Se B Se B Se Cu Se Cu Se B Se B Se Cu Se Cu Se B Se B Se Cu Se Cu Se B Se B Se Cu Se Cu Se B Se B Se Cu Se Cu Se B Se B Se Cu Se Cu Se B Se B Se", "substrate_atoms": 100, "positions_from_the_learned_potential_A": [[1.87, 5.61, 6.71], [5.87, 8.56, 6.8], [5.57, 0.93, 6.76], [4.21, 5.54, 6.89], [4.71, 3.2, 6.95], [-1.84, 7.83, 6.91], [6.94, 3.51, 7.2], [2.18, 3.46, 7.11], [-0.43, 5.98, 7.0], [7.86, 1.27, 7.11], [-0.83, 9.18, 8.42], [4.75, 7.07, 8.5], [2.24, 6.88, 8.59], [-0.58, 2.4, 8.73], [-1.57, 4.6, 8.73], [1.6, 9.25, 8.78], [7.16, 6.83, 8.83], [4.27, 2.35, 9.06], [1.77, 2.19, 9.04], [7.27, 0.12, 9.07], [-1.45, 7.96, 10.62], [7.11, 3.47, 10.65], [4.34, 5.98, 10.64], [-0.54, 5.66, 10.76], [1.82, 6.04, 10.82], [8.34, 1.43, 10.82], [2.22, 3.69, 10.89], [0.87, 8.36, 10.95], [0.89, 0.88, 10.97], [4.74, 3.62, 11.03], [4.17, 9.25, 12.5], [7.99, 4.76, 12.57], [-2.49, 7.17, 12.59], [4.06, 2.02, 12.71], [4.91, 6.94, 12.8], [1.64, 2.31, 12.8], [-0.78, 2.61, 12.89], [2.49, 6.72, 13.01], [1.82, 9.12, 13.03], [5.65, 4.64, 13.1], [8.37, 1.02, 14.57], [2.38, 3.73, 14.64], [-0.9, 5.52, 14.66], [1.04, 0.95, 14.73], [-1.82, 7.83, 14.8], [4.72, 3.21, 14.8], [0.55, 8.24, 14.87], [5.5, 7.94, 14.94], [5.99, 1.17, 14.96], [1.45, 5.92, 15.03], [5.76, 4.56, 16.5], [1.45, 2.45, 16.58], [8.77, 2.27, 16.59], [2.72, 7.07, 16.72], [4.91, 0.0, 16.81], [-1.64, 4.63, 16.81], [3.82, 2.18, 16.89], [-2.23, 6.98, 17.02], [5.09, 6.81, 17.03], [0.78, 4.7, 17.11], [5.09, 3.34, 18.58], [0.55, 8.09, 18.65], [1.04, 1.32, 18.67], [5.99, 1.01, 18.74], [8.37, 1.42, 18.81], [1.82, 6.05, 18.81], [5.5, 8.3, 18.88], [7.44, 3.73, 18.95], [4.17, 5.53, 18.97], [-1.82, 8.23, 19.04], [0.88, 4.62, 20.46], [4.7, 0.14, 20.6], [4.04, 2.52, 20.55], [7.31, 6.63, 20.73], [1.64, 2.31, 20.82], [4.9, 6.97, 20.83], [2.51, 7.26, 20.83], [9.01, 2.05, 21.0], [-1.43, 4.51, 21.02], [-0.92, 9.24, 21.06], [1.86, 5.73, 22.58], [5.57, 8.32, 22.8], [5.71, 0.94, 22.64], [4.31, 5.62, 22.7], [4.77, 3.28, 22.77], [-1.87, 7.78, 22.88], [7.19, 3.63, 22.88], [2.26, 3.37, 22.86], [-0.5, 5.77, 22.98], [8.06, 1.32, 23.02], [2.52, 0.1, 24.14], [4.74, 6.98, 24.62], [2.42, 7.28, 24.2], [-0.34, 2.57, 24.27], [-1.48, 4.59, 24.72], [4.78, 0.09, 24.67], [6.92, 6.3, 24.45], [4.13, 2.39, 24.73], [1.88, 2.19, 24.82], [7.46, 0.1, 25.55], [3.88, 1.26, 43.41], [7.36, 0.18, 43.69], [5.11, 3.38, 42.61], [1.2, 8.78, 42.15], [6.52, 0.13, 41.82], [6.59, 2.19, 41.22], [-0.26, 9.17, 40.66], [3.96, 8.15, 40.27], [5.0, 2.76, 39.55], [4.72, 5.05, 38.95], [2.61, 8.65, 38.36], [5.9, 1.68, 37.63], [7.92, 2.22, 37.25], [3.69, 7.35, 36.68], [4.48, 1.99, 36.12], [4.32, 4.07, 35.74], [2.1, 7.94, 35.0], [5.13, 0.99, 34.4], [7.39, 1.53, 33.8], [3.05, 6.89, 33.07], [3.97, 1.26, 32.69], [4.11, 3.31, 32.12], [5.98, 4.13, 31.58], [1.49, 9.25, 31.2], [6.86, 0.8, 30.47], [6.64, 3.11, 29.91], [3.48, 0.31, 29.26], [4.62, 9.15, 28.53], [5.64, 3.47, 28.18], [1.16, 8.35, 27.51], [7.3, 0.65, 26.72], [6.57, 2.52, 26.61], [4.97, 7.43, 43.41], [-1.36, 6.35, 43.69], [9.47, 0.29, 42.61], [5.57, 5.69, 42.15], [-2.2, 6.3, 41.82], [-2.14, 8.36, 41.22], [4.1, 6.08, 40.66], [-1.5, 5.07, 40.27], [6.09, 8.93, 39.55], [9.09, 1.97, 38.95], [6.98, 5.57, 38.36], [6.99, 7.85, 37.63], [-0.81, 8.39, 37.25], [8.06, 4.26, 36.68], [5.57, 8.16, 36.12], [8.69, 0.98, 35.74], [6.46, 4.85, 35.0], [6.22, 7.16, 34.4], [-1.33, 7.7, 33.8], [7.41, 3.81, 33.07], [5.06, 7.43, 32.69], [8.47, 0.22, 32.12], [0.55, 1.01, 31.6], [5.79, 6.2, 31.17], [-1.89, 6.86, 30.26], [-2.03, 9.25, 29.95], [4.46, 6.82, 29.21], [-0.86, 5.67, 28.47], [0.12, 0.32, 28.29], [5.6, 5.48, 27.57], [7.32, 6.54, 27.84], [-2.5, 8.27, 26.84], [-0.48, 4.34, 43.41], [3.0, 3.27, 43.69], [0.75, 6.46, 42.61], [0.11, 2.61, 42.15], [2.16, 3.22, 41.82], [2.22, 5.28, 41.22], [8.46, 3.0, 40.66], [2.87, 1.98, 40.27], [0.64, 5.85, 39.55], [0.36, 8.14, 38.95], [1.52, 2.48, 38.36], [1.54, 4.76, 37.63], [3.56, 5.3, 37.25], [2.6, 1.18, 36.68], [0.12, 5.07, 36.12], [-0.04, 7.15, 35.74], [1.01, 1.77, 35.0], [0.77, 4.08, 34.4], [3.03, 4.61, 33.8], [1.96, 0.72, 33.07], [-0.39, 4.35, 32.69], [-0.25, 6.39, 32.12], [1.63, 7.16, 31.57], [0.43, 3.08, 31.21], [2.55, 3.77, 30.14], [2.27, 6.17, 29.85], [-0.94, 3.49, 29.37], [3.69, 2.57, 28.41], [1.11, 6.49, 28.12], [0.29, 2.32, 27.64], [1.99, 3.43, 27.94], [1.92, 5.09, 26.78]], "relaxed_positions_A": [[1.87, 5.61, 6.71], [5.87, 8.56, 6.8], [5.57, 0.93, 6.76], [4.21, 5.54, 6.89], [4.71, 3.2, 6.95], [-1.84, 7.83, 6.91], [6.94, 3.51, 7.2], [2.18, 3.46, 7.11], [-0.43, 5.98, 7.0], [7.86, 1.27, 7.11], [-0.83, 9.18, 8.42], [4.75, 7.07, 8.5], [2.24, 6.88, 8.59], [-0.58, 2.4, 8.73], [-1.57, 4.6, 8.73], [1.6, 9.25, 8.78], [7.16, 6.83, 8.83], [4.27, 2.35, 9.06], [1.77, 2.19, 9.04], [7.27, 0.12, 9.07], [-1.45, 7.96, 10.62], [7.11, 3.47, 10.65], [4.34, 5.98, 10.64], [-0.54, 5.66, 10.76], [1.82, 6.04, 10.82], [8.34, 1.43, 10.82], [2.22, 3.69, 10.89], [0.87, 8.36, 10.95], [0.89, 0.88, 10.97], [4.74, 3.62, 11.03], [4.17, 9.25, 12.5], [7.99, 4.76, 12.57], [-2.49, 7.17, 12.59], [4.06, 2.02, 12.71], [4.91, 6.94, 12.8], [1.64, 2.31, 12.8], [-0.78, 2.61, 12.89], [2.49, 6.72, 13.01], [1.82, 9.12, 13.03], [5.65, 4.64, 13.1], [8.37, 1.02, 14.57], [2.38, 3.73, 14.64], [-0.9, 5.52, 14.66], [1.04, 0.95, 14.73], [-1.82, 7.83, 14.8], [4.72, 3.21, 14.8], [0.55, 8.24, 14.87], [5.5, 7.94, 14.94], [5.99, 1.17, 14.96], [1.45, 5.92, 15.03], [5.76, 4.56, 16.5], [1.45, 2.45, 16.58], [8.77, 2.27, 16.59], [2.72, 7.07, 16.72], [4.91, 0.0, 16.81], [-1.64, 4.63, 16.81], [3.82, 2.18, 16.89], [-2.23, 6.98, 17.02], [5.09, 6.81, 17.03], [0.78, 4.7, 17.11], [5.09, 3.34, 18.58], [0.55, 8.09, 18.65], [1.04, 1.32, 18.67], [5.99, 1.01, 18.74], [8.37, 1.42, 18.81], [1.82, 6.05, 18.81], [5.5, 8.3, 18.88], [7.44, 3.73, 18.95], [4.17, 5.53, 18.97], [-1.82, 8.23, 19.04], [0.88, 4.61, 20.5], [4.71, 0.13, 20.58], [4.06, 2.52, 20.6], [7.31, 6.63, 20.74], [1.65, 2.3, 20.82], [4.9, 6.95, 20.81], [2.5, 7.25, 20.85], [9.01, 2.05, 21.03], [-1.43, 4.5, 21.03], [-0.92, 9.24, 21.08], [1.86, 5.69, 22.58], [5.56, 8.32, 22.83], [5.7, 0.91, 22.69], [4.33, 5.59, 22.74], [4.76, 3.24, 22.82], [-1.87, 7.76, 22.87], [7.18, 3.62, 22.93], [2.26, 3.34, 22.92], [-0.5, 5.77, 23.0], [8.05, 1.32, 23.03], [2.49, 0.07, 24.21], [4.74, 6.99, 24.61], [2.41, 7.22, 24.27], [-0.39, 2.52, 24.39], [-1.49, 4.59, 24.73], [4.77, 0.03, 24.68], [6.94, 6.34, 24.55], [4.14, 2.32, 24.82], [1.87, 2.16, 24.87], [7.38, 0.11, 25.63], [3.89, 1.3, 43.53], [7.37, 0.22, 43.82], [5.12, 3.41, 42.73], [1.21, 8.81, 42.27], [6.53, 0.17, 41.94], [6.6, 2.23, 41.34], [-0.25, 9.2, 40.78], [3.97, 8.19, 40.39], [5.01, 2.8, 39.68], [4.73, 5.09, 39.08], [2.62, 8.69, 38.48], [5.91, 1.71, 37.75], [7.93, 2.26, 37.37], [3.7, 7.38, 36.8], [4.49, 2.02, 36.24], [4.33, 4.11, 35.86], [2.11, 7.97, 35.12], [5.14, 1.03, 34.53], [7.4, 1.56, 33.93], [3.06, 6.93, 33.19], [3.98, 1.3, 32.81], [4.12, 3.34, 32.24], [6.0, 4.17, 31.69], [1.49, 9.29, 31.31], [6.88, 0.84, 30.55], [6.66, 3.16, 30.03], [3.5, 0.37, 29.34], [4.61, 9.17, 28.62], [5.67, 3.53, 28.28], [1.19, 8.38, 27.62], [7.25, 0.67, 26.79], [6.56, 2.58, 26.73], [4.98, 7.47, 43.53], [-1.35, 6.39, 43.82], [9.48, 0.33, 42.73], [5.58, 5.73, 42.27], [-2.2, 6.34, 41.94], [-2.13, 8.4, 41.34], [4.11, 6.12, 40.78], [-1.49, 5.1, 40.39], [6.1, 8.97, 39.68], [9.1, 2.01, 39.08], [6.99, 5.6, 38.48], [7.0, 7.88, 37.75], [-0.8, 8.43, 37.37], [8.07, 4.3, 36.8], [5.58, 8.19, 36.24], [8.7, 1.02, 35.86], [6.47, 4.89, 35.12], [6.23, 7.2, 34.53], [-1.32, 7.73, 33.93], [7.42, 3.84, 33.19], [5.07, 7.47, 32.81], [8.48, 0.26, 32.24], [0.56, 1.04, 31.7], [5.8, 6.24, 31.29], [-1.84, 6.92, 30.48], [-2.02, 9.28, 30.05], [4.45, 6.86, 29.32], [-0.9, 5.77, 28.63], [0.11, 0.34, 28.4], [5.59, 5.53, 27.68], [7.31, 6.57, 27.86], [-2.52, 8.31, 26.92], [-0.47, 4.38, 43.53], [3.01, 3.3, 43.82], [0.76, 6.5, 42.73], [0.12, 2.64, 42.27], [2.17, 3.25, 41.94], [2.23, 5.31, 41.34], [8.47, 3.03, 40.78], [2.88, 2.02, 40.39], [0.65, 5.88, 39.68], [0.37, 8.18, 39.08], [1.53, 2.52, 38.48], [1.55, 4.8, 37.75], [3.57, 5.34, 37.37], [2.61, 1.21, 36.8], [0.13, 5.11, 36.24], [-0.03, 7.19, 35.86], [1.02, 1.8, 35.12], [0.78, 4.11, 34.53], [3.04, 4.65, 33.93], [1.97, 0.76, 33.19], [-0.38, 4.39, 32.81], [-0.24, 6.43, 32.24], [1.65, 7.2, 31.68], [0.43, 3.12, 31.33], [2.59, 3.78, 30.29], [2.26, 6.19, 29.97], [-0.91, 3.56, 29.43], [3.7, 2.62, 28.54], [1.08, 6.53, 28.23], [0.29, 2.34, 27.76], [1.99, 3.45, 28.05], [1.89, 5.11, 26.92]], "largest_force_eV_per_A": 0.038}, "run_times": ["structure search with the learned potential PET-MAD and D3 (196 atoms): 649 s on 16 vCPUs (Intel Xeon).", "r²SCAN+rVV10 potentials and edges of a bulk crystal in our DFT code, 2 runs (8 to 40 atoms): 9 to 14 s each on 16 vCPUs (AMD EPYC).", "HSE06 band edges of a bulk crystal in our DFT code (40 atoms): 18 s on 60 vCPUs (AMD EPYC).", "HSE06 band edges of a bulk crystal in our DFT code (8 atoms): 15 s on 16 vCPUs (AMD EPYC).", "r²SCAN+rVV10 relaxation of a slab in our DFT code, 7 runs (96 to 196 atoms): 75 to 1,293 s each on 16 vCPUs (AMD EPYC, Intel Xeon).", "r²SCAN+rVV10 single point of a slab in our DFT code, 7 runs (96 to 196 atoms): 39 to 328 s each on 16 vCPUs (AMD EPYC, Intel Xeon)."]}